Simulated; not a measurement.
{"formula": "RaBiPtO6", "space_group": "P312", "property": "orbital make-up of the electronic states", "method": {"name": "r²SCAN, with Löwdin's projections of the states", "program": "our DFT code", "known_error": "In our tests on 61 crystals, our DFT code and VASP agreed within 0.05 eV on a centre and 1 point on a share nine times in ten, but another choice of orbitals often changes a share by 10 to 60% of itself, and typically moves a centre by 0.1 eV, or by 0.3 for an early metal's d and 0.7 for a metal's p."}, "notes": ["Our DFT code projects the states on free atoms' orbitals, made orthogonal by Löwdin's method, and our own script averages over energy, so counts and shares are approximate.", "A shell's centre is the mean energy of the middle 80% of its filled states, over all its element's atoms, and its marks are the means around their 10% and 90% points. Its count includes its share of the bonds, so a formally empty shell has one too.", "What a shell has below the lowest energy that is counted, as in the 2s bands of N, O and F, is left out, so its count can be short.", "Energies are from the valence-band top, and states are counted down to −12 eV, or −17 for Bi 6s. A shell may have gaps between its marks, so its centre is a mean and needn't be a level. Weight in a distant band can pull a mark far out, and the centre too.", "The shares of the highest filled and the lowest empty state are means over any states that are degenerate with them. Those within 0.3 eV can differ, since a flatter band nearby can outweigh that state.", "The rest of the states lies in shells that aren't named, such as most elements' outer s, or in no orbital, as between the atoms. Most metals' empty p shells aren't projected on, so their neighbours' counts and shares take in part of that weight.", "The empty d shell of Ra is projected on for the shares, and not for the counts.", "The d shell of Ra is wide enough to take in part of the neighbours' states, so its weight in the filled states can be too high.", "These states are calculated without spin–orbit coupling, which would split Bi 6p and Pt 5d.", "The remaining notes are on the crystal's structure and ground state.", "Nearly all the compounds of Ra from which the hull is built are copies of like elements' compounds, so a missing competing phase is likelier than usual.", "The magnetic orders were compared without spin–orbit coupling, which is strong on Pt, and can change which is lowest.", "r²SCAN can choose the wrong magnetic order, or give one to a crystal that really has none."], "caution": "The crystal's structure or ground state is in some doubt; see the notes after the results.", "values": {"filled_shells": {"Bi 6s": {"electrons_per_atom": 1.1, "centre_eV": -9.07, "lower_mark_eV": -9.9, "upper_mark_eV": -4.8}, "Bi 6p": {"electrons_per_atom": 1.1, "centre_eV": -4.36, "lower_mark_eV": -6.4, "upper_mark_eV": -1.9}, "Pt 5d": {"electrons_per_atom": 7.3, "centre_eV": -4.51, "lower_mark_eV": -6.4, "upper_mark_eV": -0.5}, "O 2p": {"electrons_per_atom": 4.9, "centre_eV": -2.81, "lower_mark_eV": -6.2, "upper_mark_eV": -0.8}}, "shares_within_0.3_eV_of_the_valence_band_top_percent": {"O 2p": 63, "Pt 5d": 32, "Ra 6d": 1, "Bi 6p": 1, "the rest": 3}, "shares_within_0.3_eV_of_the_conduction_band_bottom_percent": {"O 2p": 59, "Pt 5d": 35, "Ra 6d": 1, "Bi 6p": 1, "the rest": 3}, "shares_of_the_highest_filled_state_percent": {"O 2p": 64, "Pt 5d": 32, "Bi 6p": 1, "the rest": 2}, "shares_of_the_lowest_empty_state_percent": {"O 2p": 57, "Pt 5d": 36, "Bi 6p": 3, "Ra 6d": 2, "the rest": 2}}, "structure": {"cell": {"a": 5.461, "c": 5.955}, "sites": [["Ra", "1a", 0, 0, 0], ["Bi", "1d", "1/3", "2/3", 0.5], ["Pt", "1f", "2/3", "1/3", 0.5], ["O", "6l", 0.3887, 0.022, 0.6905]], "relaxed_in": "r²SCAN", "starting_structure": "a guess, made by putting other elements into another crystal's structure, with its cell estimated from like compounds, by learned potentials and a fit to DFT's volumes"}, "ground_state": {"method": "r²SCAN", "program": "our DFT code", "energy_above_hull_meV_per_atom": 33, "magnetic_order": "antiferromagnetic", "kind_of_order_is_decided_in_this_method": false}, "notes_on_the_results": {"notes": ["The remaining notes are on the crystal's structure and ground state.", "The magnetic order is undecided, since the lowest states are too close to rank with confidence.", "A distortion to a lower symmetry strains the crystal by up to 1.7% and shifts atoms by up to 0.04 Å, which is averaged out in the structure that is given.", "Without a U, the gap in r²SCAN of a compound with moments on an open d shell can be several times too narrow."]}, "run_times": {"this_property": ["Our DFT code, r²SCAN single point with density of states, 2 runs (18 atoms, 192 k-points, 720-point k-mesh for the density of states, spin-polarised): 2.0 to 2.4 min each on 16 vCPUs (Intel Xeon).", "Of these, the runs added for the analysis of the shells (methods run: r²SCAN) used 39 vCPU-minutes.", "Of these, the runs added for the analysis of the band edges (methods run: r²SCAN) used 33 vCPU-minutes.", "A calculation may also rest on runs that weren't added for it."]}}